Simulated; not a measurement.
{"material": "P-3m1 Bi₄GeTe₇(0001) on Pnma MoO₃(100)", "family": "junctions of semiconductors and insulators", "design": {"substrate": "MoO3", "film": "Bi4GeTe7", "fit": 1}, "method": "Our DFT code. r²SCAN+rVV10 with PAW at 480 eV and a dipole correction, on two stoichiometric slabs that meet at one interface, in vacuum. A metal's slab is about 12 Å thick, and another's about 18 to 22 Å, or less in the densest crystals. The learned potential PET-MAD, with D3, thins the strained film, relaxes each slab's far face, and searches the placings of a few stored endings. It moves a magnetic metal, and some other magnets, only as a whole, and those thin as a usual metal does. For up to three pairs of endings, DFT then relaxes up to 6 Å on each side of the interface, with the rest of the film rigid, and the same atoms of each slab alone. The values are those of the pair with the highest work of separation less the cost of its two cuts, which is the potential's less what the bare slabs gain in DFT. Band edges are the unstrained bulk crystals' in HSE06, plus spin–orbit shifts from r²SCAN in VASP where an element is as heavy as Cu (in a magnet, only with Se, Br, Te or I). They are lined up by the atoms' potentials in each slab's middle, and followed to the interface along any field there. Where a metal's carriers enter r²SCAN's own bands, they are read just behind the relaxed atoms. The crystals were relaxed once beforehand in VASP's r²SCAN+rVV10, and PET-MAD ranked their faces.", "check_against_measurements": {"summary": "The valence offsets were compared with published measurements on 103 pairs, whatever face was measured, and the conduction offsets on 40, many of them derived from measured gaps. They were 0.91 and 0.93 eV off (root mean square). Half of the valence offsets were within 0.38 eV, but 19 missed by over 1 eV, and the worst by 3.9 eV. Sorted afterwards, those with a face that is said to be made neutral by a partly filled plane, or with a warning of a field, did no better than predicting no change, and those with a gap of over 6 eV were about 1.2 eV off. The work and the dipole are unchecked. About a fifth of the library was added after this comparison: most of its magnets, ordered alloys and semimetals, every crystal of over 24 atoms, and those with Pr, Nd or a noble gas.", "properties": {"valence offset": {"bar": "missed, with a mean error in a change of 0.92 eV, against a bar of 0.35 and 1.76 for predicting no change", "least_change_taken_as_resolved": "0.95 eV"}, "conduction offset": {"bar": "missed, with a mean error in a change of 0.70 eV, against a bar of 0.35 and 1.42 for predicting no change", "least_change_taken_as_resolved": "0.95 eV"}}}, "no_result": "The band edges of bulk Bi₄GeTe₇ couldn't be calculated, so no DFT was run on the interface. The electrons did not reach self-consistency.", "run_times": ["r²SCAN+rVV10 potentials and edges of a bulk crystal in our DFT code, 2 runs (12 to 16 atoms): 6 to 7 s each on 16 vCPUs (AMD EPYC).", "HSE06 band edges of a bulk crystal in our DFT code, 2 runs (12 to 16 atoms): 13 to 29 s each on 16 vCPUs (AMD EPYC, Intel Xeon).", "structure search with the learned potential PET-MAD and D3 (204 atoms): 618 s on 16 vCPUs (AMD EPYC)."]}